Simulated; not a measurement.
{"reaction": "Ni(tmeda)Cl2 + H2O2 → Ni(tmeda)(OOH)Cl + HCl", "what": "Protolysis in the gas: the OOH of H2O2 takes the place of Cl on Ni, and that leaves with its H.", "abbreviations": {"tmeda": "tetramethylethylenediamine, C6H16N2"}, "about": "One reaction of two uncharged molecules in the gas. The first is a precursor for atomic layer or chemical vapour deposition, a fragment of one or the product of its earlier exchanges, and the other a co-reactant, etchant, by-product or radical that it may meet. Such reactions run where doses overlap, and are only analogues of those on a surface. The reaction was listed by rule, so the same pair may react faster in another way, and its molecules may never have been made. Each is taken as a monomer, though some, such as BH3 and many of Al's, dimerise. Formulas show which atoms are joined, and no multiple bonds.", "method": {"program": "PySCF 2.15.1, in Gaussian basis sets with density fitting. Elements beyond Kr have scalar-relativistic core potentials, and lighter ones no relativity.", "search": "The learned potential OrbMol-v2 searched each molecule's shapes, conformers and spins. It sought the path from random guesses with the bonds half made, and by drawing the free molecules together, and followed each saddle down on both sides. Isomers of one complex are taken to interconvert freely.", "structures": "The lowest few forms of each molecule and the lowest path's saddles were relaxed in ωB97X-D3(BJ), in def2-TZVP with def2-SVP on C and H. So were that path's intermediates, and the reactants' complex and the deepest one where the potential binds them by over 34 kJ/mol, in one whole spin. That functional also gave the harmonic vibrations (by finite differences), the dipoles, the Mayer bond orders and the Hirshfeld charges, whose free atoms are spherical, spin-restricted Hartree–Fock ones.", "energies": "Single points on those structures in def2-TZVPD, with no counterpoise correction. ωB97M-V is the main method, and each molecule has the spin that is lowest in it. Open shells are unrestricted, and so is a singlet saddle, pair's complex or molecule with a partly filled d shell, where ωB97X-D3(BJ) finds that lower. Those states were tested for stability only in that functional, from which the others start. The d⁰ molecules of Cr, Ru and Os were tested too, unless a doubt says otherwise, but are taken as open shells only where all four functionals prefer that by 8 kJ/mol or more, since exact exchange favours it. Other singlet molecules are restricted and untested. r²SCAN has no exact exchange, and usually puts barriers too low. Spin–orbit coupling is left out, but for the levels of free O, OH and halogen atoms, which are from separate first-order PBE0 runs in our DFT code.", "thermal_terms": "Ideal gases at 1 bar, of rigid rotors with unscaled harmonic vibrations, each in one conformer. The entropy of modes under about 100 cm⁻¹ is damped by Grimme's formula. All the methods share these terms.", "rates": "Transition-state theory from the free reactants over each saddle, with Eckart's tunnelling. That is in series with their meeting, as hard spheres 5 Å across, and with the products' parting, by detailed balance with such a meeting (or for a single product, with its falling apart at kT/h). They're forward rates, in the limit of high pressure, with any complex in a steady state. An error of 10 kJ/mol changes one eightfold at 300 °C. The shared entropies' error can be tenfold too, and isn't in the spread."}, "known_errors": ["Against measurements on small molecules, ωB97M-V missed three of our five marks. Its reaction enthalpies are off by 7 kJ/mol on average (8%) in 27 cases with no transition metal, which passed, and by 20 (24%) in 14 with one, which missed. Its 16 rates of abstraction are off threefold on average, which passed. Its 12 other rates are off twentyfold, and their changes between like cases by 106%, which missed. The worst are its only two of transition metals: Ti(NMe2)4 with NH3 is ten million times too slow, for no known reason, and Fe(CO)4 with H2, which changes spin, 20,000 times too fast. Its 20 activation energies are off by 7 kJ/mol (42%), which missed. In that order CCSD(T), which lacks that Ti case, is off by 6%, 16%, elevenfold, eightfold and 21%. Four more cases have no calculated rate. Nearly all the rates are of silanes and germanes, and none is of Mo, W, Ru, Rh or Ir, nor of an exchange between centres, a silylation, an addition to an oxo or a transfer of O.", "In 47 random cases with a rate, most of them small, a separate search from other random starts gave one over ten times higher in 1 (2%), by 300,000 times, and over ten times lower in 2.", "DFT refines only the potential's lowest saddle for a stage, unless that fails. "], "molecules": {"Ni(tmeda)Cl2": {"spin": "triplet", "reacting_bonds": ["Ni–Cl 2.21 Å, order 0.83"], "charges_e": ["Ni +0.28"], "dipole_D": 8.09, "symmetry_number": 2}, "H2O2": {"spin": "singlet", "reacting_bonds": ["H–O 0.97 Å, order 0.98"], "dipole_D": 1.85, "symmetry_number": 2}, "Ni(tmeda)(OOH)Cl": {"spin": "triplet", "other_spins_over_it_kJ_mol": {"singlet": {"ωB97M-V": 41.6, "PW6B95-D3(BJ)": 31.6, "PBE0-D3(BJ)": 36.8, "r²SCAN-D4": 15.3}}, "reacting_bonds": ["Ni–O 1.89 Å, order 0.67; summed over that group's 2 donor atoms, 0.84"], "charges_e": ["Ni +0.27"], "dipole_D": 6.12, "symmetry_number": 1}, "HCl": {"spin": "singlet", "reacting_bonds": ["H–Cl 1.28 Å, order 0.99"], "dipole_D": 1.26, "symmetry_number": 1}}, "reaction_enthalpy_at_298_K_kJ_mol": {"ωB97M-V": 72.4, "PW6B95-D3(BJ)": 73.8, "PBE0-D3(BJ)": 79.4, "r²SCAN-D4": 62.8, "range": "16.6 kJ/mol, 23% of their mean size", "signs": "agree"}, "of_which_zero_point_kJ_mol": -11.1, "reaction_entropy_at_298_K_J_mol_K": -17.0, "ωB97M-V_reaction_free_energy_at_1_bar_kJ_mol": {"100 °C": 79.0, "200 °C": 80.7, "300 °C": 82.3, "400 °C": 83.8}, "paths": [{"whole_spin": "triplet", "tries": 84, "path": "The lowest found. A lower one may exist.", "stages": [{"no_barrier": "On the potential the free products can fall together into the reactants' complex with no barrier. ωB97X-D3(BJ) single points at 21 places on that approach, from +4 to -164 kJ/mol over those molecules in their lowest spins, show none over 4 kJ/mol, though one between two of them wouldn't show, and that functional and basis tend to bind more than ωB97M-V does."}], "lowest_complexes_found": [{"what": "the reactants' complex", "enthalpy_over_the_free_reactants_at_298_K_kJ_mol": {"ωB97M-V": -72.4, "PW6B95-D3(BJ)": -69.9, "PBE0-D3(BJ)": -68.0, "r²SCAN-D4": -74.0, "range": "6.0 kJ/mol, 8% of their mean size", "signs": "agree"}, "entropy_at_298_K_J_mol_K": -173.1, "parting": ["Ni–Cl 2.28 Å, order 0.71", "H–O 0.99 Å, order 0.91"], "forming": ["Ni–O 2.26 Å, order 0.26", "H–Cl 2.13 Å, order 0.12"], "charge_on_the_first_reactants_atoms_e": -0.02, "spin_on_them": 1.96}]}], "rates": {"no_saddle": "The methods enter only by the reaction's free energy, so their agreement says nothing of the rate's error.", "°C": [100, 200, 300, 400], "log10_rate_constant_cm3_per_molecule_and_s": {"ωB97M-V": [-20.5, -18.3, -16.8, -15.8], "PW6B95-D3(BJ)": [-20.6, -18.4, -16.9, -15.9], "PBE0-D3(BJ)": [-21.4, -19.0, -17.5, -16.3], "r²SCAN-D4": [-19.1, -17.2, -15.9, -15.0], "range": [2.3, 1.8, 1.6, 1.3]}, "ωB97M-V_log10_chance_per_collision": [-11.1, -8.9, -7.5, -6.5], "ωB97M-V_limited_at_300_°C_by": "the products' parting, so this is only a ceiling, and the need to line up can make the real rate far lower"}, "run_times": ["search over shapes, conformers and spins, with the learned potential OrbMol-v2, 2 runs (27 to 29 atoms): 138 to 150 s each on 16 vCPUs (AMD EPYC, Intel Xeon).", "ωB97X-D3(BJ) relaxations and vibrations, and single points in four functionals, in PySCF, 2 runs (27 to 29 atoms): 5,583 to 13,289 s each on 16 vCPUs (AMD EPYC, Intel Xeon).", "search over shapes, conformers and spins, with the learned potential OrbMol-v2, 2 runs (2 to 4 atoms): 10 to 14 s each on 4 vCPUs (AMD EPYC).", "ωB97X-D3(BJ) relaxations and vibrations, and single points in four functionals, in PySCF, 2 runs (2 to 4 atoms): 8 to 23 s each on 4 vCPUs (AMD EPYC).", "search for a reaction's path, with the learned potential OrbMol-v2 (31 atoms): 950 s on 16 vCPUs (Intel Xeon).", "ωB97X-D3(BJ) single points along a path, in PySCF (31 atoms): 5,917 s on 16 vCPUs (AMD EPYC).", "ωB97X-D3(BJ) relaxation of a complex, its vibrations, and single points in four functionals, in PySCF (31 atoms): 14,478 s on 16 vCPUs (AMD EPYC)."]}